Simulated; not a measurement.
{"series": "incorporation of an adatom, as the strain changes (dopant: Pb; crystal: Si; face: (001)-2×1; cover: none)", "what_changes": "the strain", "about": "These values are gathered from the members' own records, and the series may have further members that aren't given here. A pair of members is compared in the methods that have both. The methods disagree on it if two put it in opposite orders, each by more than any stated margin, and it's otherwise too close to tell if one is within that margin. Signs are counted likewise. A percentage is null where the mean size is within the margin. Agreement between methods doesn't show that they're right.", "quantities": [{"quantity": "the incorporation energy, in eV", "methods_and_checks": ["Plane-wave PAW DFT on slabs in the DFT code, with no zero-point terms. A learned potential proposed the structures, r²SCAN+rVV10 converged them, and any other method is a single point on those. This sort of energy hasn't been checked against measurements. RPBE has no dispersion term, so can put a state that dispersion binds, as it does a large adsorbed molecule, far too high. The methods' agreement is therefore also counted without it."], "members": [{"member": "strained by −3.0% in its plane", "r²SCAN+rVV10": 0.42, "HSE06-D3(BJ)": 0.41, "rev-vdW-DF2": 0.42, "RPBE": 0.47}, {"member": "strained by −1.5% in its plane", "r²SCAN+rVV10": 0.37, "HSE06-D3(BJ)": 0.41, "rev-vdW-DF2": 0.38, "RPBE": 0.43}, {"member": "none", "r²SCAN+rVV10": 0.3, "HSE06-D3(BJ)": 0.33, "rev-vdW-DF2": 0.31, "RPBE": 0.35}, {"member": "strained by +1.5% in its plane", "r²SCAN+rVV10": 0.3, "HSE06-D3(BJ)": 0.29, "rev-vdW-DF2": 0.27, "RPBE": 0.41}, {"member": "strained by +3.0% in its plane", "r²SCAN+rVV10": 0.2, "HSE06-D3(BJ)": 0.17, "RPBE": 0.41}]}]}